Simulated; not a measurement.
{"formula": "AcAuGa6", "space_group": "P4/mmm", "property": "plasma frequency and Fermi velocity", "method": {"name": "r²SCAN", "program": "The DFT code and BoltzTraP2 26.3.1", "known_error": "In our tests on 28 metals, its plasma frequencies missed the measured ones by 13% in the median and were mostly too high, most of all in the magnets Fe and FeSn, at 1.7 and 2.6 times the measured."}, "notes": ["BoltzTraP2 interpolated the bands from 2025 irreducible k-points. The sums over the Fermi surface are at 300 K, without spin–orbit coupling. The plasma frequency is Drude's, unscreened. All electrons are taken to have one mean free path λ, which isn't calculated. Correlations that make electrons heavier are left out."], "values": {"plasma_frequency_eV": 4.62, "rms_fermi_velocity_1e5_m_per_s": 8.85, "resistivity_times_mean_free_path_1e-16_ohm_m2": 21.7, "lowest_plasma_frequency_eV": 3.34, "highest_plasma_frequency_eV": 5.14, "resistivity_times_mean_free_path_along_best_axis_1e-16_ohm_m2": 18.0, "resistivity_times_mean_free_path_along_worst_axis_1e-16_ohm_m2": 37.5}, "structure": {"cell": {"a": 4.568, "c": 7.789}, "sites": [["Ac", "1a", 0, 0, 0], ["Au", "1b", 0, 0, 0.5], ["Ga", "2h", 0.5, 0.5, 0.1592], ["Ga", "4i", 0, 0.5, 0.3263]], "relaxed_in": "r²SCAN", "starting_structure": "a guess, made by putting other elements into another crystal's structure, and relaxing or resizing it with learned potentials"}, "ground_state": {"method": "r²SCAN", "program": "dft", "energy_above_hull_meV_per_atom": 0, "magnetic_order": "none"}, "notes_on_the_results": {"notes": ["The plasma frequency is 5.14 eV in the ab plane and 3.34 along c, with a root mean square of 4.62. On their own k-mesh, these sums have 0.21 states per eV and atom at the Fermi level.", "The resistivity times λ is 18.0 × 10⁻¹⁶ Ω m² in the ab plane and 37.5 along c, with a harmonic mean of 21.7."]}, "run_times": {"this_property": ["r²SCAN single point with band energies, 2 runs (8 atoms, 294 k-points): 24 s (bands at 56 k-points) and 33 s (bands at 129 k-points) on 4 vCPUs (Intel Xeon).", "r²SCAN single point with band energies, 7 runs (8 atoms, 294 k-points): from 19 s (bands at 320 k-points) to 88 s (bands at 2,025 k-points) on 16 vCPUs (Intel Xeon), summing to 4.1 min.", "BoltzTraP2, band interpolation and Boltzmann transport, 5 runs (8 atoms): from 6 s (4 bands, 56 irreducible k-points) to 45 s (5 bands, 2,025 irreducible k-points) on 4 vCPUs (AMD EPYC), summing to 81 s.", "Together these used 75 vCPU-minutes."]}}